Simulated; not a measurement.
{"material": "P6₃/mmc Ti(10-11) on Fdd2 Ba₃P₄(110)", "family": "metals on semiconductors and insulators", "design": {"substrate": "Ba3P4", "film": "Ti", "fit": 1}, "method": "One abrupt interface between two stoichiometric slabs in vacuum, at 0 K, with the film strained to the substrate. Indices are on the axes of each space group's standard setting. Each crystal was relaxed beforehand in r²SCAN+rVV10 in VASP. The learned potential PET-MAD ranked its faces and endings, and with D3 chose the arrangement, and but for magnetic metals and some other magnets set the film's thinning and inner displacements and each slab's far face, which DFT holds as they are. r²SCAN+rVV10 in our DFT code (PAW, 480 eV, dipole correction) relaxed up to 6 Å on each side of the interface, and the same atoms of each slab alone, for up to three pairs of endings. The values are those of the pair with the highest work of separation less the cost of its two cuts, which is the potential's less what the bare slabs gain in DFT. Band edges are those of the unstrained bulk crystals in HSE06, plus any spin–orbit shift from r²SCAN in VASP, lined up by the atoms' potentials in each slab's middle, and followed to the interface along any field there.", "check_against_measurements": {"summary": "The barriers were compared with published measurements on 249 pairs, whatever face was measured and with a pair's two barriers related by its measured gap, and were 0.45 eV off for electrons and 0.53 for holes (root mean square), with the largest misses on wide gaps. Their differences between two substrates under one metal beat predicting none, though for electrons only narrowly without the gaps of over 5 eV, but those between two metals on one substrate didn't: they were 0.44 eV off against 0.38, though 70% of those measured at 0.2 eV or more had the right sign. The works were compared with those of 62 pairs, mostly from liquid drops on ceramics or glass and then raised by 28% (the median by which the solid metals' calculated surface energies exceed their liquids' measured surface tensions), and were 0.76 J/m² too high on average, most of all on nitrides, SiC and diamond, and their differences were worse than predicting none (1.04 against 0.54 J/m²). The dipole is unchecked. Where two metals' barriers were calculated to differ by 0.65 eV or more, the measured difference was typically a third of that, so a ranking of metals is the calculation's, and may not hold in real contacts. The 25 electron barriers that were calculated at 0.6 eV or less, with 1.5 eV or more for holes, were 0.5 eV too low on average. About a fifth of the library was added after this comparison: most of its magnets, ordered alloys and semimetals, every crystal of over 24 atoms, and those with Pr, Nd or a noble gas. Eleven electron barriers with those metals, seven of them Cr's, were then 0.77 eV off, or 0.43 without Cr on BN, which was 2.2 eV too low. Three more were stopped unfinished.", "properties": {"electron barrier": {"bar": "missed, with an error in a change of substrate of 0.63 eV, against a bar of 0.40 and 1.31 for predicting no change", "least_change_taken_as_resolved": "0.65 eV"}, "hole barrier": {"bar": "missed, with an error in a change of substrate of 0.80 eV, against a bar of 0.40 and 1.71 for predicting no change", "least_change_taken_as_resolved": "0.8 eV"}}, "failed": {"a barrier's change between two metals on one substrate": "an error of 0.44 eV, against a bar of 0.40 and 0.38 for predicting no change", "work of separation": "an error in a change of 1.04 J/m², against a bar of 0.45 and 0.54 for predicting no change"}}, "known_limit": "Against measurements of liquid metals on crystals with a gap, this method's works of separation did worse than predicting no change. They are those of ideal, clean faces, and can be many times the measured ones, above all on diamond, SiC and nitrides. Our DFT code often warns that a k-mesh, which is shifted off Γ, lacks the crystal's symmetry. For 107 bulk crystals with that warning, the HSE06 gaps were within 0.1 eV of VASP's. Its effect on the slabs is untested.", "warnings": ["Nothing tests how far the two crystals would react in time, or whether this interface could be grown. Other faces, endings or oxygen contents can give very different values."], "caution": "Some of these results are doubtful; see the notes after them.", "substrate": {"formula": "Ba3P4", "space_group": "Fdd2", "lattice_lengths_A": [14.824, 18.217, 6.184], "face": "(110)", "cells_in_the_ending": 1, "outer_planes_before_relaxing": "P, Ba₂ at 0.7 Å, P₃ at 1.8 Å, Ba₂ at 2.6 Å", "on_the_relaxed_bare_face": "each element's outermost atom lies at a depth of 0.0 Å for P and 0.8 Å for Ba", "hse06_gap_eV": 1.07, "r2scan_rvv10_gap_without_spin_orbit_coupling_eV": 0.64, "spin_orbit_coupling_included": true, "bare_ionisation_energy_eV": 3.13, "bare_electron_affinity_eV": 2.06}, "film": {"formula": "Ti", "space_group": "P6_3/mmc", "lattice_lengths_A": [2.93, 2.93, 4.638], "face": "(10-11)", "cells_in_the_ending": 1, "outer_planes_before_relaxing": "Ti, Ti at 0.4 Å, Ti at 2.2 Å, Ti at 2.6 Å", "note": "The lattice lengths are the unstrained crystal's, and the bare levels the strained film's.", "bare_work_function_eV": 3.91}, "fit": "9 cells of Ti(10-11) on 2 of Ba₃P₄(110), with [5-72-3] along [1-10], in 145.2 Å² and 220 atoms; the film is strained by +3.6% and +0.5% in the plane and −2.3% along its normal", "values": {"electron_barrier_eV": 0.41, "hole_barrier_eV": 0.66, "work_of_separation_J_per_m2": 2.58, "shortest_distance_across_A": 2.36, "interface_dipole_eV": 1.43}, "standard_errors": {}, "definitions": {"electron_barrier_eV": "The substrate's conduction edge less the Fermi level.", "hole_barrier_eV": "The Fermi level less the substrate's valence edge.", "work_of_separation_J_per_m2": "The energy to part the interface into two relaxed slabs, with the film still strained.", "shortest_distance_across_A": "The shortest distance between an atom of the substrate and one of the film.", "interface_dipole_eV": "How far joining raises the film's levels against the substrate's, from where a common vacuum level puts them."}, "search": ["the learned potential PET-MAD, with D3's dispersion, relaxed 32 placings, and has a work of separation of 2.56 J/m² for this one", "Ba₃P₄ ends, before relaxing and in one cell of its face, in P, Ba₂ at 0.7 Å, P₃ at 1.8 Å, Ba₂ at 2.6 Å", "Ti ends, before relaxing and in one cell of its face, in Ti, Ti at 0.4 Å, Ti at 2.2 Å, Ti at 2.6 Å"], "other_endings": [], "bonding": "shortest distance across 2.36 Å (Ti–P, the film's atom first); contacts within 1.17 times their covalent radii and 0.7 Å of both atoms' shortest: Ti–P 20.0 per nm² at 2.36–2.95 Å, Ti–Ba 2.1 per nm² at 3.08–3.61 Å", "structure": {"cell_A": [[0.0, 11.743, 0.0], [-12.368, 0.0, 0.0], [0.0, 0.0, 50.4]], "symbols": "P Ba Ba P P P Ba Ba P P P Ba Ba P P Ba Ba P P P Ba Ba P P P Ba Ba P P Ba Ba P P P Ba Ba P P P Ba Ba P P Ba Ba P P P Ba Ba P P P Ba Ba P P Ba Ba P P P Ba Ba P P P Ba Ba P P Ba Ba P P P Ba Ba P P P Ba Ba P P Ba Ba P P P Ba Ba P P P Ba Ba P P Ba Ba P P P Ba Ba P P P Ba Ba P Ti Ti Ti Ti Ti Ti Ti Ti Ti Ti Ti Ti Ti Ti Ti Ti Ti Ti Ti Ti Ti Ti Ti Ti Ti Ti Ti Ti Ti Ti Ti Ti Ti Ti Ti Ti Ti Ti Ti Ti Ti Ti Ti Ti Ti Ti Ti Ti Ti Ti Ti Ti Ti Ti Ti Ti Ti Ti Ti Ti Ti Ti Ti Ti Ti Ti Ti Ti Ti Ti Ti Ti Ti Ti Ti Ti Ti Ti Ti Ti Ti Ti Ti Ti Ti Ti Ti Ti Ti Ti Ti Ti Ti Ti Ti Ti Ti Ti Ti Ti Ti Ti Ti Ti Ti Ti Ti Ti", "substrate_atoms": 112, "positions_from_the_learned_potential_A": [[-5.89, 8.52, 7.69], [-6.05, 11.53, 8.4], [-4.65, 5.77, 8.41], [-4.55, 8.86, 9.39], [-1.38, 4.76, 9.37], [-0.06, 2.97, 9.31], [-3.09, 2.47, 10.56], [-1.51, 8.11, 10.21], [-0.03, 1.51, 11.11], [-1.48, 11.54, 11.05], [-4.65, 7.47, 11.24], [-4.59, 10.56, 12.19], [-6.14, 4.65, 12.28], [-6.05, 7.81, 12.94], [-2.96, 3.84, 13.41], [-3.04, 7.02, 14.04], [-1.49, 1.05, 14.16], [-1.58, 4.17, 15.12], [-4.51, 0.13, 15.16], [-3.13, 10.13, 15.19], [-6.18, 9.36, 16.05], [-4.63, 3.48, 16.05], [-3.13, 8.58, 16.9], [-4.51, 6.84, 16.93], [-1.58, 2.8, 16.98], [-1.49, 5.92, 17.93], [-3.04, 11.69, 18.05], [-2.96, 3.13, 18.69], [-6.05, 10.9, 19.15], [-6.13, 2.34, 19.79], [-4.58, 8.11, 19.91], [-4.68, 11.23, 20.86], [-1.42, 7.19, 20.91], [-0.04, 5.45, 20.94], [-3.09, 4.68, 21.79], [-1.54, 10.55, 21.79], [-0.04, 3.91, 22.65], [-1.42, 2.16, 22.68], [-4.68, 9.87, 22.73], [-4.58, 1.24, 23.68], [-6.13, 7.02, 23.8], [-6.05, 10.2, 24.44], [-3.04, 6.3, 24.93], [-3.08, 9.44, 25.55], [-1.37, 3.53, 25.53], [-1.64, 6.71, 26.59], [-4.23, 2.57, 26.67], [-2.97, 0.75, 26.35], [-5.92, 0.21, 27.61], [-4.43, 5.43, 27.91], [-3.64, 11.13, 30.56], [-4.61, 9.61, 29.26], [-1.67, 5.02, 29.98], [-1.55, 8.21, 29.33], [-2.03, 2.03, 28.92], [-5.58, 6.28, 30.99], [-12.07, 8.52, 7.69], [-12.23, 11.53, 8.4], [-10.83, 5.77, 8.41], [-10.74, 8.86, 9.39], [-7.56, 4.76, 9.37], [-6.25, 2.97, 9.31], [-9.27, 2.47, 10.56], [-7.7, 8.11, 10.21], [-6.21, 1.51, 11.11], [-7.67, 11.54, 11.05], [-10.83, 7.47, 11.24], [-10.77, 10.56, 12.19], [-12.33, 4.65, 12.28], [-12.24, 7.81, 12.94], [-9.15, 3.84, 13.41], [-9.22, 7.02, 14.04], [-7.68, 1.05, 14.16], [-7.77, 4.17, 15.12], [-10.69, 0.13, 15.16], [-9.31, 10.13, 15.19], [-12.36, 9.36, 16.05], [-10.82, 3.48, 16.05], [-9.31, 8.58, 16.9], [-10.69, 6.84, 16.93], [-7.77, 2.8, 16.98], [-7.68, 5.92, 17.93], [-9.22, 11.69, 18.05], [-9.15, 3.13, 18.69], [-12.24, 10.9, 19.15], [-12.31, 2.34, 19.79], [-10.77, 8.11, 19.91], [-10.86, 11.23, 20.86], [-7.6, 7.19, 20.91], [-6.22, 5.45, 20.94], [-9.27, 4.68, 21.79], [-7.73, 10.55, 21.79], [-6.22, 3.91, 22.65], [-7.6, 2.16, 22.68], [-10.86, 9.87, 22.73], [-10.77, 1.24, 23.68], [-12.31, 7.02, 23.8], [-12.24, 10.2, 24.44], [-9.34, 6.14, 25.03], [-9.14, 9.39, 25.41], [-7.71, 3.42, 25.61], [-7.86, 6.51, 26.6], [-10.79, 2.32, 26.71], [-9.21, 0.68, 26.56], [-11.93, 11.21, 27.47], [-10.97, 5.64, 27.99], [-11.77, 0.64, 30.41], [-10.5, 8.79, 29.73], [-7.82, 5.1, 28.37], [-7.47, 8.29, 29.06], [-9.14, 2.2, 29.32], [-10.36, 4.64, 31.32], [-10.8, 0.08, 42.71], [-1.33, 0.2, 42.31], [-2.19, 9.77, 40.72], [-11.93, 11.23, 40.29], [-1.72, 11.72, 38.52], [-11.5, 1.41, 38.13], [-12.29, 11.03, 36.34], [-2.85, 11.14, 35.94], [-11.76, 1.22, 34.18], [-0.83, 10.55, 33.89], [-3.45, 10.72, 33.0], [-1.46, 0.14, 31.57], [-5.3, 1.38, 42.71], [-8.2, 1.5, 42.31], [-9.06, 11.08, 40.72], [-6.44, 0.79, 40.29], [-8.59, 1.28, 38.52], [-6.0, 2.72, 38.13], [-6.8, 0.59, 36.34], [-9.68, 0.77, 35.96], [-6.43, 2.55, 34.31], [-8.02, 0.21, 33.87], [-10.08, 0.5, 32.2], [-7.16, 1.65, 31.92], [-12.17, 2.69, 42.71], [-2.71, 2.81, 42.31], [-3.56, 0.64, 40.72], [-0.94, 2.1, 40.29], [-3.1, 2.59, 38.52], [-0.5, 4.02, 38.13], [-1.3, 1.89, 36.34], [-4.19, 2.0, 36.03], [-0.8, 3.85, 34.16], [-2.26, 1.36, 33.84], [-4.36, 1.47, 31.95], [-2.12, 3.31, 31.84], [-6.68, 3.99, 42.71], [-9.58, 4.11, 42.31], [-10.44, 1.94, 40.72], [-7.81, 3.4, 40.29], [-9.97, 3.89, 38.52], [-7.37, 5.32, 38.13], [-8.17, 3.2, 36.34], [-11.02, 3.38, 35.93], [-7.74, 5.13, 34.07], [-9.36, 2.89, 33.3], [-11.87, 2.73, 31.86], [-7.97, 5.18, 30.84], [-1.18, 5.3, 42.71], [-4.08, 5.42, 42.31], [-4.94, 3.25, 40.72], [-2.31, 4.71, 40.29], [-4.47, 5.2, 38.52], [-1.88, 6.63, 38.13], [-2.67, 4.5, 36.34], [-5.63, 4.65, 35.97], [-2.17, 6.29, 34.16], [-3.74, 3.77, 33.84], [-5.76, 4.1, 32.06], [-3.25, 5.87, 31.66], [-8.05, 6.6, 42.71], [-10.95, 6.72, 42.31], [-11.81, 4.55, 40.72], [-9.19, 6.01, 40.29], [-11.34, 6.5, 38.52], [-8.75, 7.93, 38.13], [-9.54, 5.81, 36.34], [-0.05, 5.94, 35.98], [-9.13, 7.82, 34.22], [-10.59, 5.36, 33.76], [-0.29, 5.67, 31.9], [-10.07, 7.18, 31.56], [-2.55, 7.91, 42.71], [-5.45, 8.03, 42.31], [-6.31, 5.86, 40.72], [-3.69, 7.32, 40.29], [-5.84, 7.8, 38.52], [-3.25, 9.24, 38.13], [-4.05, 7.11, 36.34], [-6.86, 7.28, 35.79], [-3.9, 8.59, 34.24], [-5.15, 6.26, 33.69], [-7.3, 7.36, 32.35], [-4.59, 8.5, 31.46], [-9.43, 9.21, 42.71], [-12.32, 9.33, 42.31], [-0.82, 7.16, 40.72], [-10.56, 8.62, 40.29], [-0.35, 9.11, 38.52], [-10.12, 10.54, 38.13], [-10.92, 8.42, 36.34], [-1.49, 8.54, 35.82], [-10.42, 10.31, 34.21], [-11.91, 7.85, 33.73], [-1.8, 8.43, 32.51], [-11.64, 9.95, 31.57], [-3.93, 10.52, 42.71], [-6.83, 10.64, 42.31], [-7.69, 8.47, 40.72], [-5.06, 9.93, 40.29], [-7.22, 10.41, 38.52], [-4.62, 0.11, 38.13], [-5.42, 9.72, 36.34], [-8.3, 9.87, 36.01], [-5.3, 0.13, 34.15], [-6.58, 9.42, 33.8], [-8.85, 9.73, 31.97], [-6.01, 10.91, 31.5]], "relaxed_positions_A": [[-5.89, 8.52, 7.69], [-6.05, 11.53, 8.4], [-4.65, 5.77, 8.41], [-4.55, 8.86, 9.39], [-1.38, 4.76, 9.37], [-0.06, 2.97, 9.31], [-3.09, 2.47, 10.56], [-1.51, 8.11, 10.21], [-0.03, 1.51, 11.11], [-1.48, 11.54, 11.05], [-4.65, 7.47, 11.24], [-4.59, 10.56, 12.19], [-6.14, 4.65, 12.28], [-6.05, 7.81, 12.94], [-2.96, 3.84, 13.41], [-3.04, 7.02, 14.04], [-1.49, 1.05, 14.16], [-1.58, 4.17, 15.12], [-4.51, 0.13, 15.16], [-3.13, 10.13, 15.19], [-6.18, 9.36, 16.05], [-4.63, 3.48, 16.05], [-3.13, 8.58, 16.9], [-4.51, 6.84, 16.93], [-1.58, 2.8, 16.98], [-1.49, 5.92, 17.93], [-3.04, 11.69, 18.05], [-2.96, 3.13, 18.69], [-6.05, 10.9, 19.15], [-6.13, 2.34, 19.79], [-4.58, 8.11, 19.91], [-4.68, 11.23, 20.86], [-1.42, 7.19, 20.91], [-0.04, 5.45, 20.94], [-3.09, 4.68, 21.79], [-1.54, 10.55, 21.79], [-0.04, 3.91, 22.65], [-1.42, 2.16, 22.68], [-4.68, 9.87, 22.73], [-4.58, 1.24, 23.68], [-6.13, 7.02, 23.8], [-6.05, 10.2, 24.44], [-3.03, 6.35, 24.92], [-3.06, 9.52, 25.52], [-1.35, 3.58, 25.46], [-1.69, 6.74, 26.63], [-4.04, 2.64, 26.62], [-2.84, 0.78, 26.54], [-5.27, 0.84, 28.72], [-4.52, 5.39, 27.88], [-2.98, 12.86, 31.1], [-4.86, 9.89, 30.1], [-2.07, 5.1, 30.09], [-1.9, 8.22, 29.42], [-1.22, 2.43, 28.74], [-5.89, 6.18, 31.07], [-12.07, 8.52, 7.69], [-12.23, 11.53, 8.4], [-10.83, 5.77, 8.41], [-10.74, 8.86, 9.39], [-7.56, 4.76, 9.37], [-6.25, 2.97, 9.31], [-9.27, 2.47, 10.56], [-7.7, 8.11, 10.21], [-6.21, 1.51, 11.11], [-7.67, 11.54, 11.05], [-10.83, 7.47, 11.24], [-10.77, 10.56, 12.19], [-12.33, 4.65, 12.28], [-12.24, 7.81, 12.94], [-9.15, 3.84, 13.41], [-9.22, 7.02, 14.04], [-7.68, 1.05, 14.16], [-7.77, 4.17, 15.12], [-10.69, 0.13, 15.16], [-9.31, 10.13, 15.19], [-12.36, 9.36, 16.05], [-10.82, 3.48, 16.05], [-9.31, 8.58, 16.9], [-10.69, 6.84, 16.93], [-7.77, 2.8, 16.98], [-7.68, 5.92, 17.93], [-9.22, 11.69, 18.05], [-9.15, 3.13, 18.69], [-12.24, 10.9, 19.15], [-12.31, 2.34, 19.79], [-10.77, 8.11, 19.91], [-10.86, 11.23, 20.86], [-7.6, 7.19, 20.91], [-6.22, 5.45, 20.94], [-9.27, 4.68, 21.79], [-7.73, 10.55, 21.79], [-6.22, 3.91, 22.65], [-7.6, 2.16, 22.68], [-10.86, 9.87, 22.73], [-10.77, 1.24, 23.68], [-12.31, 7.02, 23.8], [-12.24, 10.2, 24.44], [-9.27, 6.25, 25.02], [-9.06, 9.49, 25.47], [-7.75, 3.41, 25.62], [-7.83, 6.53, 26.66], [-10.85, 2.41, 26.74], [-9.33, 0.76, 26.54], [-12.0, 11.17, 27.48], [-10.91, 5.88, 27.9], [-11.46, 0.61, 30.4], [-10.74, 8.72, 29.75], [-7.83, 5.11, 28.44], [-7.54, 8.38, 29.19], [-9.07, 2.18, 29.25], [-10.79, 4.83, 31.1], [-10.98, -0.04, 42.93], [-1.51, 0.08, 42.53], [-2.37, 9.65, 40.94], [-12.11, 11.11, 40.51], [-1.9, 11.6, 38.74], [-11.68, 1.29, 38.35], [-12.47, 10.9, 36.56], [-2.99, 11.02, 36.18], [-12.05, 1.06, 34.42], [-1.28, 10.38, 34.03], [-3.46, 10.69, 32.13], [-0.85, 0.47, 31.96], [-5.48, 1.26, 42.93], [-8.38, 1.38, 42.53], [-9.24, 10.96, 40.94], [-6.62, 0.67, 40.51], [-8.77, 1.16, 38.74], [-6.18, 2.59, 38.35], [-6.98, 0.47, 36.56], [-9.88, 0.59, 36.16], [-6.51, 2.4, 34.49], [-8.02, -0.08, 34.06], [-10.14, 0.35, 32.4], [-7.69, 1.92, 32.05], [-12.35, 2.57, 42.93], [-2.89, 2.69, 42.53], [-3.74, 0.52, 40.94], [-1.12, 1.98, 40.51], [-3.28, 2.46, 38.74], [-0.68, 3.9, 38.35], [-1.48, 1.77, 36.56], [-4.36, 1.88, 36.19], [-0.98, 3.68, 34.3], [-2.62, 1.25, 33.88], [-4.96, 1.65, 32.36], [-2.26, 3.28, 31.86], [-6.86, 3.87, 42.93], [-9.76, 3.99, 42.53], [-10.61, 1.82, 40.94], [-7.99, 3.28, 40.51], [-10.15, 3.77, 38.74], [-7.55, 5.2, 38.35], [-8.35, 3.08, 36.56], [-11.23, 3.2, 36.14], [-7.97, 4.94, 34.28], [-9.44, 2.5, 34.03], [-11.63, 2.75, 32.14], [-8.32, 5.0, 30.95], [-1.36, 5.18, 42.93], [-4.26, 5.3, 42.53], [-5.12, 3.13, 40.94], [-2.49, 4.59, 40.51], [-4.65, 5.07, 38.74], [-2.06, 6.51, 38.35], [-2.85, 4.38, 36.56], [-5.77, 4.54, 36.17], [-2.39, 6.26, 34.34], [-3.9, 3.8, 34.03], [-6.06, 4.1, 32.37], [-3.56, 5.8, 31.82], [-8.23, 6.48, 42.93], [-11.13, 6.6, 42.53], [-11.99, 4.43, 40.94], [-9.37, 5.89, 40.51], [-11.52, 6.38, 38.74], [-8.93, 7.81, 38.35], [-9.72, 5.69, 36.56], [-0.22, 5.81, 36.13], [-9.37, 7.71, 34.4], [-10.73, 5.17, 33.79], [-0.57, 5.6, 32.04], [-10.39, 7.18, 31.66], [-2.73, 7.79, 42.93], [-5.63, 7.91, 42.53], [-6.49, 5.74, 40.94], [-3.87, 7.2, 40.51], [-6.02, 7.68, 38.74], [-3.43, 9.12, 38.35], [-4.23, 6.99, 36.56], [-7.13, 7.11, 36.1], [-3.82, 8.87, 34.4], [-5.38, 6.36, 33.97], [-7.66, 7.1, 32.49], [-4.92, 8.29, 31.85], [-9.61, 9.09, 42.93], [-12.5, 9.21, 42.53], [-1.0, 7.04, 40.94], [-10.74, 8.5, 40.51], [-0.53, 8.99, 38.74], [-10.3, 10.42, 38.35], [-11.1, 8.3, 36.56], [-1.63, 8.39, 36.12], [-10.72, 10.2, 34.36], [-12.17, 7.69, 33.95], [-1.99, 8.26, 32.49], [-11.79, 9.77, 31.72], [-4.11, 10.39, 42.93], [-7.01, 10.51, 42.53], [-7.87, 8.35, 40.94], [-5.24, 9.81, 40.51], [-7.4, 10.29, 38.74], [-4.8, -0.02, 38.35], [-5.6, 9.6, 36.56], [-8.52, 9.74, 36.2], [-5.14, -0.26, 34.36], [-6.71, 9.14, 34.0], [-9.0, 9.56, 32.27], [-6.43, 10.96, 31.86]], "largest_force_eV_per_A": 0.05}, "notes_on_the_results": {"warnings": ["The joined cell has rearranged, moving an atom of P in Ba₃P₄ by 3.3 Å and an atom of Ti in Ti by 1.3 Å, and another search could end elsewhere.", "The crystals have begun to react or mix, and the values include that. These atoms have lost at least half of their shortest bonds to their own crystal, and are bonded to the other: 7 P of Ba₃P₄ (from P to Ti).", "Alone, the slab of Ba₃P₄ has rearranged, moving an atom of P by 4.2 Å. Its bare levels are that slab's, and the work is measured against it."]}, "run_times": ["structure search with the learned potential PET-MAD and D3 (220 atoms): 632 s on 16 vCPUs (AMD EPYC).", "r²SCAN+rVV10 potentials and edges of a bulk crystal in our DFT code (14 atoms): 18 s on 16 vCPUs (Intel Xeon).", "HSE06 band edges of a bulk crystal in our DFT code (14 atoms): 19 s on 16 vCPUs (AMD EPYC).", "r²SCAN+rVV10 relaxation of a slab in our DFT code, 5 runs (108 to 220 atoms): 174 to 4,048 s each on 16 vCPUs (Intel Xeon).", "r²SCAN+rVV10 single point of a slab in our DFT code (220 atoms): 467 s on 60 vCPUs (Intel Xeon).", "r²SCAN+rVV10 single point of a slab in our DFT code, 2 runs (108 to 112 atoms): 202 to 333 s each on 16 vCPUs (Intel Xeon)."]}